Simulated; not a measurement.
{"formula": "La3Tc2O10", "space_group": "C2/m", "property": "Bader charges", "method": {"name": "r²SCAN, with Bader's analysis of the density", "program": "our DFT code", "known_error": "In our tests on over 100 crystals, our DFT code's and VASP's mean charges of an element differed by 0.01 e in the median, and by about 0.3 e at most, in perchlorates, where our DFT code's match a calculation with all the electrons."}, "notes": ["Sites are numbered by element in the order of the structure's list, and are given only where an element's atoms differ by 0.05 e or more.", "A Bader charge is not an oxidation state: in a salt it's usually smaller, and in an alloy it also counts how the atoms share the space.", "Our own script averages the atoms' charges, and gives any maximum of the density on a bond between two like atoms of a non-metal or metalloid to those atoms.", "The remaining notes are on the crystal's structure and ground state.", "r²SCAN can choose the wrong magnetic order, or give one to a crystal that really has none."], "caution": "The crystal's structure or ground state is in some doubt; see the notes after the results.", "structure": {"cell": {"a": 7.859, "b": 7.801, "c": 7.14, "beta": 114.8}, "sites": [["La", "2a", 0, 0, 0], ["La", "4h", 0, 0.2586, 0.5], ["Tc", "4i", 0.3638, 0, 0.8274], ["O", "4i", 0.0953, 0, 0.7198], ["O", "4i", 0.3249, 0, 0.5261], ["O", "4i", 0.3532, 0, 0.0928], ["O", "8j", 0.1287, 0.2665, 0.2112]], "relaxed_in": "r²SCAN", "starting_structure": "a guess, made by putting other elements into another crystal's structure, and relaxing or resizing it with learned potentials"}, "values": {"mean_charges_e": {"La": 2.23, "Tc": 2.32, "O": -1.13}, "charges_of_unlike_sites_e": {"La1": 2.28, "La2": 2.2, "O1": -1.18, "O2": -1.23, "O3": -1.07, "O4": -1.09}, "mean_basin_volumes_Å3": {"La": 17.9, "Tc": 9.0, "O": 12.7}}, "ground_state": {"method": "r²SCAN", "program": "our DFT code", "energy_above_hull_meV_per_atom": 3, "magnetic_order": "antiferromagnetic"}, "notes_on_the_results": {"notes": ["The remaining notes are on the crystal's structure and ground state.", "In r²SCAN, a gap as narrow as this crystal's is often half the real one, or less."]}, "run_times": {"this_property": ["Our DFT code, r²SCAN single point with Bader charges (30 atoms, 96 k-points, spin-polarised): 3.4 min on 16 vCPUs (Intel Xeon)."]}}